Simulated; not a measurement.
{"formula": "MnPd12Au5", "space_group": "C2/m", "property": "orbital make-up of the electronic states", "method": {"name": "r²SCAN, with Löwdin's projections of the states", "program": "our DFT code", "known_error": "In our tests on 61 crystals, our DFT code and VASP agreed within 0.05 eV on a centre and 1 point on a share nine times in ten, but another choice of orbitals often changes a share by 10 to 60% of itself, and typically moves a centre by 0.1 eV, or by 0.3 for an early metal's d and 0.7 for a metal's p."}, "notes": ["Our DFT code projects the states on free atoms' orbitals, made orthogonal by Löwdin's method, and our own script averages over energy, so counts and shares are approximate.", "A shell's centre is the mean energy of the middle 80% of its filled states, over all its element's atoms, and its marks are the means around their 10% and 90% points. Its count includes its share of the bonds, so a formally empty shell has one too.", "Energies are from the Fermi level, and states are counted down to −12 eV. A shell may have gaps between its marks, so its centre is a mean and needn't be a level. Weight in a distant band can pull a mark far out, and the centre too.", "Densities of states are of both spins, and are converged to about 5%, except beside narrow peaks and in dips. Those at the Fermi level are averaged over about 0.1 eV, so beside a steep edge they take in its tail.", "The rest of the states lies in shells that aren't named, such as most elements' outer s, or in no orbital, as between the atoms. Most metals' empty p shells aren't projected on, so their neighbours' counts and shares take in part of that weight.", "These states are calculated without spin–orbit coupling, which would split Au 5d.", "The remaining notes are on the crystal's structure and ground state.", "r²SCAN can give a metal moments that are too large, or that the real one lacks, and can choose the wrong order."], "structure": {"cell": {"a": 14.565, "b": 8.418, "c": 4.862, "beta": 109.38}, "sites": [["Mn", "2a", 0, 0, 0], ["Pd", "4g", 0, 0.3283, 0], ["Pd", "4h", 0, 0.1644, 0.5], ["Pd", "8j", 0.164, 0.1653, 0.9966], ["Pd", "8j", 0.1671, 0.3318, 0.5015], ["Au", "2d", 0, 0.5, 0.5], ["Au", "4i", 0.1646, 0, 0.4927], ["Au", "4i", 0.333, 0, 0.998]], "relaxed_in": "r²SCAN", "starting_structure": "a guess, made by putting other elements into another crystal's structure, and relaxing or resizing it with learned potentials"}, "values": {"filled_shells": {"Mn 3d": {"electrons_per_atom": 5.4, "centre_eV": -2.84, "lower_mark_eV": -4.5, "upper_mark_eV": -1.0}, "Pd 4d": {"electrons_per_atom": 9.4, "centre_eV": -2.21, "lower_mark_eV": -4.6, "upper_mark_eV": -0.4}, "Au 5d": {"electrons_per_atom": 9.7, "centre_eV": -4.04, "lower_mark_eV": -5.5, "upper_mark_eV": -1.3}}, "states_at_the_fermi_level_per_eV_per_atom": 0.93, "mean_states_per_eV_per_atom_in_ranges_from_the_fermi_level": {"−1.5 to 0 eV": 1.72, "−0.3 to 0 eV": 1.61, "0 to 0.3 eV": 0.52, "0 to 1.5 eV": 0.33}, "shares_at_the_fermi_level_percent": {"Pd 4d": 81, "Au 5d": 10, "Mn 3d": 1, "the rest": 9}, "states_at_the_fermi_level_per_eV_per_atom_of_its_element": {"Mn 3d": 0.099, "Pd 4d": 1.12, "Au 5d": 0.32}}, "ground_state": {"method": "r²SCAN", "program": "our DFT code", "energy_above_hull_meV_per_atom": 7, "magnetic_order": "ferromagnetic"}, "notes_on_the_results": {"notes": ["Within 1.5 eV of the Fermi level the density of states, per eV and atom and averaged over about 0.1 eV, is highest (2.18) at −0.40 eV. Within 1.5 eV of the Fermi level it is lowest (0.26) at +0.55 eV."]}, "run_times": {"this_property": ["Our DFT code, r²SCAN single point with density of states, 2 runs (18 atoms, 1,134-point k-mesh for the density of states, spin-polarised): 4.8 min (200 k-points) and 12 min (768 k-points) on 16 vCPUs (Intel Xeon)."]}}